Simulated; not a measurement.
{"property": "segregation of a dopant, solute or vacancy to a planar fault", "host": "AlN", "host_structure": "wurtzite", "fault": "I2 stacking fault on (0 0 0 1)", "guest": "Zn on a site of Al, at a charge of −1", "series": ["Guests on sites of Al at the I2 stacking fault on (0 0 0 1) in wurtzite AlN"], "definition": "A segregation energy is that of the cell with the guest at a site, less that with it at the reference, 12.2 Å from the fault's middle. A negative one means that the fault binds the guest. The cell has a uniform background of opposite charge, and no free carriers. The record is for this charge alone, which needn't be the stable one. The fault is polar: in r²SCAN an electron's potential energy steps by −0.576 eV across it, as the height rises towards the cation face. So a negative guest lies 0.576 eV higher anywhere below the fault, until free carriers screen the step. Its energies are shifted to count from the crystal on the other side, with the repeated cell's own field taken out. Every method takes r²SCAN's step, so they agree more than they otherwise would.", "method": "r²SCAN, with plane waves and PAW, in a fixed periodic cell of 240 sites, in which the faults lie 25 Å apart and the guest 10.8 Å from its images. The learned potential PET-MAD, which knows no charge, relaxed 24 starts, with the guest or its neighbours pushed off each site. r²SCAN relaxed every atom, from each ideal site, shaken and without symmetry. The plane waves faded out smoothly about a cutoff of 510 eV, with Gaussian smearing of 0.01 eV, and energies are taken to zero width. The k-mesh was 2×2×1, shifted off Γ. The DFT code's search for lower electronic states ran on each final structure, and included magnetic ones. HSE06 and PBEsol repeated the main sites as single points on r²SCAN's structures, at 480 and 480 eV. The structures were scaled by 1.002 for PBEsol, which brings the pure host to that functional's own volume. There is no spin–orbit coupling, and no vibration or temperature. Neighbours are listed out to 2.30 Å, or to 1.22 times the nearest one's distance if that is more.", "known_errors": "No segregation energy has been checked against a measurement. Wider or longer cells moved ten guests' energies by 0.003 eV (3%) on average, and at most by 0.019. A search with about three times the starts, and harder shakes, changed one of 32 cases drawn at random by over 0.01 eV: an interstitial H, by 0.08. None of those guests had a lone pair.", "segregation_energy_on_the_site_nearest_the_fault's_middle_eV": {"r2SCAN": 0.146, "HSE06": 0.156, "PBEsol": 0.148}, "agreement": "The methods agree on the sign. They span 0.01, or 7% of their mean size.", "lowest_site_near_the_fault": {"height_ang": 2.81, "segregation_energy_eV": {"r2SCAN": -0.022, "HSE06": -0.016, "PBEsol": -0.018}}, "sites": [{"height_ang": 0.3, "segregation_energy_eV": {"r2SCAN": 0.146, "HSE06": 0.156, "PBEsol": 0.148}, "r2SCAN": {"without_the_guest": {"stacking": "cubic", "neighbours_ang": "3 N at 1.894, 1 N at 1.908", "bader_charge_e": 2.49}, "neighbours_ang": "3 N at 2.016, 1 N at 2.055", "move_off_the_site_ang": 0.01, "bader_charge_e": 1.07, "gap_on_a_mesh_that_misses_the_band_edges_eV": 4.46}}, {"height_ang": -2.22, "segregation_energy_eV": {"r2SCAN": 0.475, "HSE06": 0.48, "PBEsol": 0.471}, "r2SCAN": {"without_the_guest": {"stacking": "cubic", "neighbours_ang": "3 N at 1.890, 1 N at 1.909", "bader_charge_e": 2.5}, "neighbours_ang": "3 N at 2.018, 1 N at 2.031", "move_off_the_site_ang": 0.03, "bader_charge_e": 1.09, "gap_on_a_mesh_that_misses_the_band_edges_eV": 4.19}}, {"height_ang": 2.81, "segregation_energy_eV": {"r2SCAN": -0.022, "HSE06": -0.016, "PBEsol": -0.018}, "r2SCAN": {"without_the_guest": {"stacking": "hexagonal", "neighbours_ang": "4 N at 1.894", "bader_charge_e": 2.5}, "neighbours_ang": "3 N at 2.014, 1 N at 2.041", "move_off_the_site_ang": 0.0, "bader_charge_e": 1.08, "gap_on_a_mesh_that_misses_the_band_edges_eV": 4.57}}, {"height_ang": -4.71, "segregation_energy_eV": {"r2SCAN": 0.593}, "r2SCAN": {"without_the_guest": {"stacking": "hexagonal", "neighbours_ang": "3 N at 1.890, 1 N at 1.896", "bader_charge_e": 2.5}, "neighbours_ang": "4 N at 2.017", "move_off_the_site_ang": 0.02, "bader_charge_e": 1.1, "gap_on_a_mesh_that_misses_the_band_edges_eV": 4.02}}, {"height_ang": 10.29, "segregation_energy_eV": {"r2SCAN": 0.001}, "r2SCAN": {"without_the_guest": {"stacking": "hexagonal", "neighbours_ang": "3 N at 1.890, 1 N at 1.896", "bader_charge_e": 2.5}, "neighbours_ang": "3 N at 2.016, 1 N at 2.026", "move_off_the_site_ang": 0.03, "bader_charge_e": 1.1, "gap_on_a_mesh_that_misses_the_band_edges_eV": 4.12}}, {"height_ang": -12.18, "role": "the reference", "stands_at_eV": 0.576, "r2SCAN": {"without_the_guest": {"stacking": "hexagonal", "neighbours_ang": "3 N at 1.890, 1 N at 1.896", "bader_charge_e": 2.5}, "neighbours_ang": "3 N at 2.016, 1 N at 2.026", "move_off_the_site_ang": 0.03, "bader_charge_e": 1.1, "gap_on_a_mesh_that_misses_the_band_edges_eV": 4.03}}], "clean_fault_r2SCAN": {"energy_mJ_per_m2": 210, "expansion_along_the_normal_ang": 0.069, "volume_for_each_site_ang3": 10.44}, "perfect_crystal_r2SCAN": {"space_group": "P6_3mc (186)", "unstrained_cell_to_which_the_indices_refer": {"a_ang": 3.107, "b_ang": 3.107, "c_ang": 4.979, "alpha": 90.0, "beta": 90.0, "gamma": 120.0}, "bulk_modulus_at_fixed_shape_and_sites_GPa": 211, "unstrained_gap_eV": 4.91}, "structures_r2SCAN": {"about": "The atoms are those nearest the guest, in Å from it, with z along the fault's normal.", "cell_ang": [[9.321, -5.382, 0.0], [0.0, 10.763, 0.0], [-1.554, -0.897, 24.964]], "at_a_height_of_0.3_ang": ["Zn 0.000 0.000 0.000", "N -1.654 -0.955 -0.645", "N 0.000 1.910 -0.645", "N 1.654 -0.955 -0.645", "N 0.000 0.000 2.055", "Al -1.560 -0.901 -2.502", "Al 0.000 1.802 -2.502", "Al 1.561 -0.901 -2.502", "Al 1.549 0.894 2.517", "Al 0.000 -1.788 2.517", "Al -1.549 0.894 2.517", "Al 1.546 2.695 -0.006", "Al 3.107 -0.008 -0.006", "Al -1.561 -2.687 -0.006", "Al 1.561 -2.687 -0.006", "Al -3.107 -0.008 -0.006", "Al -1.546 2.695 -0.006"], "at_the_reference": ["Zn 0.000 0.000 0.000", "N -1.652 -0.954 -0.653", "N 1.652 -0.954 -0.653", "N 0.000 1.908 -0.653", "N 0.000 0.000 2.026", "Al -1.550 -0.895 2.477", "Al 1.550 -0.895 2.477", "Al 0.000 1.790 2.477", "Al -1.557 -0.899 -2.500", "Al 1.557 -0.899 -2.500", "Al 0.000 1.798 -2.500", "Al 1.545 2.694 -0.025", "Al 3.105 -0.009 -0.025", "Al -1.560 -2.685 -0.025", "Al 1.560 -2.685 -0.025", "Al -3.105 -0.009 -0.025", "Al -1.545 2.694 -0.025", "N 0.000 0.000 -3.116"]}, "run_times": ["r²SCAN relaxation of the perfect crystal, in the DFT code (4 atoms): 10 s on 8 vCPUs (AMD EPYC).", "r²SCAN relaxation of a fault, with single points of it and of the perfect crystal, in the DFT code, 2 runs (20 to 40 atoms): 39 to 118 s each on 16 vCPUs (AMD EPYC).", "a search of a guest's sites and forms on the learned potential PET-MAD (240 atoms): 163 s on 16 vCPUs (AMD EPYC).", "r²SCAN runs of the wide cell without a guest, in the DFT code, 2 runs (240 atoms): 15 to 79 s each on 16 vCPUs (AMD EPYC, AMD EPYC 9R45).", "r²SCAN relaxation and single point of a guest at one site, in the DFT code, 6 runs (240 atoms): 191 to 433 s each on 16 vCPUs (AMD EPYC, Intel Xeon, Intel Xeon 6975P-C).", "HSE06 single points on r²SCAN's structures, in the DFT code (240 atoms): 77 s on one H100.", "PBEsol search for the perfect crystal's volume, in the DFT code (4 atoms): 4 s on 8 vCPUs (AMD EPYC).", "PBEsol single points on r²SCAN's structures, in the DFT code, 4 runs (240 atoms): 58 to 208 s each on 16 vCPUs (AMD EPYC, AMD EPYC 9R45, Intel Xeon, Intel Xeon Platinum 8488C)."]}